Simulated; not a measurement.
{"material": "P-3m1 Nd₂O₃(0001) on Cmc2₁ Ag₂GeS₃(010)", "family": "junctions of semiconductors and insulators", "design": {"substrate": "Ag2GeS3", "film": "Nd2O3", "fit": 1}, "method": "One abrupt interface between two stoichiometric slabs in vacuum, at 0 K, with the film strained to the substrate. Indices are on the axes of each space group's standard setting. Each crystal was relaxed beforehand in r²SCAN+rVV10 in VASP. The learned potential PET-MAD ranked its faces and endings, and with D3 chose the arrangement, and but for magnetic metals and some other magnets set the film's thinning and inner displacements and each slab's far face, which DFT holds as they are. r²SCAN+rVV10 in our DFT code (PAW, 480 eV, dipole correction) relaxed up to 6 Å on each side of the interface, and the same atoms of each slab alone, for up to three pairs of endings. The values are those of the pair with the highest work of separation less the cost of its two cuts, which is the potential's less what the bare slabs gain in DFT. Band edges are those of the unstrained bulk crystals in HSE06, plus any spin–orbit shift from r²SCAN in VASP, lined up by the atoms' potentials in each slab's middle, and followed to the interface along any field there.", "check_against_measurements": {"summary": "The valence offsets were compared with published measurements on 103 pairs, whatever face was measured, and the conduction offsets on 40, many of them derived from measured gaps. They were 0.91 and 0.93 eV off (root mean square). Half of the valence offsets were within 0.38 eV, but 19 missed by over 1 eV, and the worst by 3.9 eV. Sorted afterwards, those with a face that is said to be made neutral by a partly filled plane, or with a warning of a field, did no better than predicting no change, and those with a gap of over 6 eV were about 1.2 eV off. The work and the dipole are unchecked. About a fifth of the library was added after this comparison: most of its magnets, ordered alloys and semimetals, every crystal of over 24 atoms, and those with Pr, Nd or a noble gas.", "properties": {"valence offset": {"bar": "missed, with a mean error in a change of 0.92 eV, against a bar of 0.35 and 1.76 for predicting no change", "least_change_taken_as_resolved": "0.95 eV"}, "conduction offset": {"bar": "missed, with a mean error in a change of 0.70 eV, against a bar of 0.35 and 1.42 for predicting no change", "least_change_taken_as_resolved": "0.95 eV"}}}, "warnings": ["The 4f electrons of Nd are held in the core, as for a trivalent atom, by pslibrary's PAW files with an added f projector that was set by agreement with VASP.", "In real Nd₂O₃, 4f levels can lie inside this gap, which may then be narrower by half an eV or more, and neither code has them.", "Nothing tests how far the two crystals would react in time, or whether this interface could be grown. Other faces, endings or oxygen contents can give very different values."], "substrate": {"formula": "Ag2GeS3", "space_group": "Cmc2_1", "lattice_lengths_A": [11.71, 6.995, 6.43], "face": "(010)", "cells_in_the_ending": 1, "outer_planes_before_relaxing": "Ag₂GeS, S₂ at 0.4 Å, GeS₂ at 1.2 Å, Ag₂S at 1.5 Å", "on_the_relaxed_bare_face": "each element's outermost atom lies at a depth of 0.0 Å for S, 0.9 Å for Ge and 1.0 Å for Ag", "hse06_gap_eV": 1.62, "r2scan_rvv10_gap_without_spin_orbit_coupling_eV": 0.92, "spin_orbit_coupling_included": true, "bare_ionisation_energy_eV": 6.19, "bare_electron_affinity_eV": 4.57}, "film": {"formula": "Nd2O3", "space_group": "P-3m1", "lattice_lengths_A": [3.841, 3.841, 5.984], "face": "(0001)", "cells_in_the_ending": 1, "outer_planes_before_relaxing": "O, Nd at 0.6 Å, O at 2.1 Å", "on_the_relaxed_bare_face": "each element's outermost atom lies at a depth of 0.0 Å for O and 0.7 Å for Nd", "note": "The lattice lengths are the unstrained crystal's, and the bare levels the strained film's.", "hse06_gap_eV": 5.27, "r2scan_rvv10_gap_without_spin_orbit_coupling_eV": 4.22, "spin_orbit_coupling_included": true, "bare_ionisation_energy_eV": 6.81, "bare_electron_affinity_eV": 1.53}, "fit": "6 cells of Nd₂O₃(0001) on 1 of Ag₂GeS₃(010), with [1-100] along [001], in 75.3 Å² and 204 atoms; the film is strained by +1.6% and −3.4% in the plane and +1.4% along its normal", "values": {"valence_offset_eV": -1.6, "conduction_offset_eV": 2.05, "work_of_separation_J_per_m2": 0.91, "shortest_distance_across_A": 1.83, "interface_dipole_eV": -0.99, "alignment": "straddling (type I), with the lower conduction edge in Ag₂GeS₃ and the higher valence edge in Ag₂GeS₃"}, "standard_errors": {}, "definitions": {"valence_offset_eV": "The film's valence edge less the substrate's.", "conduction_offset_eV": "The film's conduction edge less the substrate's.", "work_of_separation_J_per_m2": "The energy to part the interface into two relaxed slabs, with the film still strained.", "shortest_distance_across_A": "The shortest distance between an atom of the substrate and one of the film.", "interface_dipole_eV": "How far joining raises the film's levels against the substrate's, from where a common vacuum level puts them."}, "search": ["the learned potential PET-MAD, with D3's dispersion, relaxed 32 placings, and has a work of separation of 0.92 J/m² for this one", "Ag₂GeS₃ ends, before relaxing and in one cell of its face, in Ag₂GeS, S₂ at 0.4 Å, GeS₂ at 1.2 Å, Ag₂S at 1.5 Å", "Nd₂O₃ ends, before relaxing and in one cell of its face, in O, Nd at 0.6 Å, O at 2.1 Å", "the potential has no spin, and was given La in place of Nd"], "other_endings": [], "bonding": "shortest distance across 1.83 Å (O–Ge, the film's atom first); contacts within 1.17 times their covalent radii and 0.7 Å of both atoms' shortest: O–Ge 1.3 per nm² at 1.83 Å, Nd–S 6.6 per nm² at 2.91–3.57 Å", "structure": {"cell_A": [[6.43, 0.0, 0.0], [0.0, 11.71, 0.0], [0.0, 0.0, 61.44]], "symbols": "S Ag Ag Ge S S S S Ge Ag Ag S S Ag Ag Ge S S S S Ge Ag Ag S S Ag Ag Ge S S S S Ge Ag Ag S S Ag Ag Ge S S S S Ge Ag Ag S S Ag Ag Ge S S S S Ge Ag Ag S S Ag Ag Ge S S S S Ge Ag Ag S S Ag Ag Ge S S S S Ge Ag Ag S O Nd O Nd O O Nd O Nd O O Nd O Nd O O Nd O Nd O O Nd O Nd O O Nd O Nd O O Nd O Nd O O Nd O Nd O O Nd O Nd O O Nd O Nd O O Nd O Nd O O Nd O Nd O O Nd O Nd O O Nd O Nd O O Nd O Nd O O Nd O Nd O O Nd O Nd O O Nd O Nd O O Nd O Nd O O Nd O Nd O O Nd O Nd O O Nd O Nd O O Nd O Nd O O Nd O Nd O", "substrate_atoms": 84, "positions_from_the_learned_potential_A": [[1.33, 0.0, 6.93], [2.88, 3.69, 7.9], [2.87, 8.01, 7.9], [3.26, 0.0, 7.79], [0.58, 4.07, 7.2], [0.57, 7.64, 7.2], [4.38, 1.79, 8.17], [4.38, 9.92, 8.17], [0.15, 5.86, 8.34], [0.55, 1.87, 8.49], [0.55, 9.85, 8.49], [4.2, 5.86, 8.55], [1.04, 5.86, 10.49], [3.25, 9.85, 10.44], [3.24, 1.85, 10.44], [3.37, 5.85, 10.67], [0.78, 9.85, 10.97], [0.78, 1.86, 10.97], [3.93, 7.7, 11.68], [3.93, 4.01, 11.68], [0.18, 0.0, 11.92], [6.42, 7.66, 12.01], [6.42, 4.05, 12.01], [4.28, 0.0, 12.05], [1.06, 0.0, 14.03], [3.21, 4.05, 14.08], [3.21, 7.66, 14.08], [3.4, 0.0, 14.16], [0.72, 4.01, 14.4], [0.72, 7.7, 14.4], [3.93, 1.85, 15.18], [3.93, 9.86, 15.18], [0.18, 5.85, 15.42], [6.42, 1.8, 15.5], [6.42, 9.91, 15.5], [4.28, 5.85, 15.55], [1.06, 5.85, 17.53], [3.21, 9.91, 17.58], [3.21, 1.8, 17.58], [3.4, 5.85, 17.66], [0.72, 9.86, 17.9], [0.72, 1.85, 17.9], [3.93, 7.7, 18.68], [3.93, 4.01, 18.68], [0.18, 0.0, 18.92], [6.42, 7.66, 19.0], [6.42, 4.05, 19.0], [4.28, 0.0, 19.05], [1.06, 0.0, 21.03], [3.21, 4.05, 21.07], [3.21, 7.66, 21.07], [3.4, 0.0, 21.16], [0.72, 4.01, 21.4], [0.72, 7.7, 21.4], [3.93, 1.85, 22.18], [3.93, 9.86, 22.18], [0.18, 5.85, 22.41], [6.42, 1.8, 22.5], [6.42, 9.91, 22.5], [4.28, 5.85, 22.55], [1.06, 5.85, 24.52], [3.21, 9.91, 24.57], [3.21, 1.8, 24.57], [3.4, 5.85, 24.66], [0.7, 9.86, 24.92], [0.7, 1.85, 24.92], [4.1, 7.73, 25.5], [4.1, 3.97, 25.5], [0.17, 11.71, 25.9], [0.11, 7.7, 26.24], [0.11, 3.99, 26.25], [4.24, 0.0, 26.13], [0.98, 0.0, 28.07], [3.87, 3.82, 27.93], [3.86, 7.89, 27.94], [3.33, 0.0, 28.21], [1.26, 4.07, 28.48], [1.25, 7.65, 28.47], [3.75, 1.77, 29.41], [3.75, 9.94, 29.41], [0.28, 5.86, 29.27], [6.19, 2.15, 28.93], [6.19, 9.57, 28.94], [4.55, 5.85, 29.2], [5.1, 9.76, 54.51], [4.08, 0.0, 53.81], [2.92, 9.76, 52.23], [4.99, 9.76, 50.67], [3.98, 0.0, 49.96], [4.98, 9.76, 48.15], [3.97, 0.0, 47.49], [2.86, 9.76, 45.99], [4.97, 9.76, 44.48], [3.95, 0.0, 43.82], [4.98, 9.76, 42.08], [3.97, 0.0, 41.42], [2.86, 9.76, 39.92], [4.97, 9.76, 38.41], [3.95, 0.0, 37.75], [4.93, 9.77, 35.86], [3.94, 0.0, 35.14], [2.67, 9.44, 33.71], [4.89, 9.69, 32.27], [3.83, 0.01, 32.51], [5.1, 1.95, 54.51], [4.08, 3.91, 53.81], [2.92, 1.96, 52.23], [4.99, 1.95, 50.67], [3.98, 3.91, 49.96], [4.98, 1.95, 48.15], [3.97, 3.9, 47.49], [2.86, 1.95, 45.99], [4.97, 1.95, 44.48], [3.95, 3.9, 43.82], [4.98, 1.95, 42.08], [3.97, 3.9, 41.42], [2.86, 1.95, 39.92], [4.97, 1.95, 38.41], [3.95, 3.9, 37.75], [4.93, 1.94, 35.86], [3.88, 3.91, 35.23], [2.67, 2.28, 33.71], [4.89, 2.03, 32.26], [3.86, 3.9, 31.56], [1.88, 0.0, 54.51], [0.86, 1.95, 53.81], [6.13, 0.01, 52.23], [1.78, 0.0, 50.67], [0.77, 1.95, 49.96], [1.76, 0.0, 48.15], [0.75, 1.95, 47.49], [6.07, 0.0, 45.99], [1.75, 0.0, 44.48], [0.74, 1.95, 43.82], [1.76, 0.0, 42.08], [0.75, 1.95, 41.42], [6.07, 0.0, 39.92], [1.75, 0.0, 38.41], [0.74, 1.95, 37.75], [1.82, 0.0, 35.96], [0.76, 1.95, 35.23], [6.38, 11.7, 33.71], [1.61, 11.71, 31.98], [0.57, 1.93, 31.33], [5.1, 5.86, 54.51], [4.08, 7.81, 53.81], [2.92, 5.86, 52.23], [4.99, 5.86, 50.67], [3.98, 7.81, 49.96], [4.98, 5.86, 48.15], [3.97, 7.81, 47.49], [2.86, 5.86, 45.99], [4.97, 5.86, 44.48], [3.95, 7.81, 43.82], [4.98, 5.86, 42.08], [3.97, 7.81, 41.42], [2.86, 5.86, 39.92], [4.97, 5.86, 38.41], [3.95, 7.81, 37.75], [4.93, 5.86, 35.92], [3.88, 7.8, 35.23], [2.71, 5.86, 33.62], [4.8, 5.86, 32.17], [3.86, 7.82, 31.57], [1.88, 3.91, 54.51], [0.86, 5.86, 53.81], [6.13, 3.91, 52.23], [1.78, 3.9, 50.67], [0.77, 5.86, 49.96], [1.76, 3.9, 48.15], [0.75, 5.86, 47.49], [6.07, 3.9, 45.99], [1.75, 3.9, 44.48], [0.74, 5.86, 43.82], [1.76, 3.9, 42.08], [0.75, 5.86, 41.42], [6.07, 3.9, 39.92], [1.75, 3.9, 38.41], [0.74, 5.86, 37.75], [1.72, 3.93, 36.0], [0.71, 5.86, 35.22], [6.07, 3.93, 33.62], [1.67, 3.84, 32.03], [0.63, 5.86, 31.07], [1.88, 7.81, 54.51], [0.86, 9.76, 53.81], [6.13, 7.81, 52.23], [1.78, 7.81, 50.67], [0.77, 9.76, 49.96], [1.76, 7.81, 48.15], [0.75, 9.76, 47.49], [6.07, 7.81, 45.99], [1.75, 7.81, 44.48], [0.74, 9.76, 43.82], [1.76, 7.81, 42.08], [0.75, 9.76, 41.42], [6.07, 7.81, 39.92], [1.75, 7.81, 38.41], [0.74, 9.76, 37.75], [1.72, 7.78, 36.0], [0.76, 9.77, 35.23], [6.07, 7.78, 33.62], [1.67, 7.87, 32.03], [0.56, 9.78, 31.33]], "relaxed_positions_A": [[1.33, 0.0, 6.93], [2.88, 3.69, 7.9], [2.87, 8.01, 7.9], [3.26, 0.0, 7.79], [0.58, 4.07, 7.2], [0.57, 7.64, 7.2], [4.38, 1.79, 8.17], [4.38, 9.92, 8.17], [0.15, 5.86, 8.34], [0.55, 1.87, 8.49], [0.55, 9.85, 8.49], [4.2, 5.86, 8.55], [1.04, 5.86, 10.49], [3.25, 9.85, 10.44], [3.24, 1.85, 10.44], [3.37, 5.85, 10.67], [0.78, 9.85, 10.97], [0.78, 1.86, 10.97], [3.93, 7.7, 11.68], [3.93, 4.01, 11.68], [0.18, 0.0, 11.92], [6.42, 7.66, 12.01], [6.42, 4.05, 12.01], [4.28, 0.0, 12.05], [1.06, 0.0, 14.03], [3.21, 4.05, 14.08], [3.21, 7.66, 14.08], [3.4, 0.0, 14.16], [0.72, 4.01, 14.4], [0.72, 7.7, 14.4], [3.93, 1.85, 15.18], [3.93, 9.86, 15.18], [0.18, 5.85, 15.42], [6.42, 1.8, 15.5], [6.42, 9.91, 15.5], [4.28, 5.85, 15.55], [1.06, 5.85, 17.53], [3.21, 9.91, 17.58], [3.21, 1.8, 17.58], [3.4, 5.85, 17.66], [0.72, 9.86, 17.9], [0.72, 1.85, 17.9], [3.93, 7.7, 18.68], [3.93, 4.01, 18.68], [0.18, 0.0, 18.92], [6.42, 7.66, 19.0], [6.42, 4.05, 19.0], [4.28, 0.0, 19.05], [1.06, 0.0, 21.03], [3.21, 4.05, 21.07], [3.21, 7.66, 21.07], [3.4, 0.0, 21.16], [0.72, 4.01, 21.4], [0.72, 7.7, 21.4], [3.93, 1.85, 22.18], [3.93, 9.86, 22.18], [0.18, 5.85, 22.41], [6.42, 1.8, 22.5], [6.42, 9.91, 22.5], [4.28, 5.85, 22.55], [1.06, 5.85, 24.52], [3.21, 9.91, 24.57], [3.21, 1.8, 24.57], [3.4, 5.85, 24.66], [0.71, 9.85, 24.92], [0.71, 1.86, 24.92], [4.1, 7.73, 25.51], [4.11, 3.98, 25.51], [0.21, 11.71, 25.92], [0.11, 7.73, 26.3], [0.11, 3.98, 26.31], [4.28, 0.0, 26.12], [1.05, 0.0, 28.05], [3.88, 3.83, 27.95], [3.87, 7.88, 27.95], [3.41, 0.0, 28.21], [1.28, 4.06, 28.53], [1.27, 7.65, 28.53], [3.8, 1.79, 29.39], [3.8, 9.92, 29.39], [0.3, 5.86, 29.33], [6.26, 2.1, 29.02], [6.26, 9.61, 29.02], [4.57, 5.86, 29.22], [5.08, 9.76, 54.3], [4.06, 0.0, 53.6], [2.9, 9.77, 52.02], [4.98, 9.76, 50.46], [3.96, 0.0, 49.75], [4.96, 9.76, 47.94], [3.95, 0.0, 47.29], [2.84, 9.76, 45.78], [4.95, 9.76, 44.27], [3.94, 0.0, 43.61], [4.96, 9.76, 41.88], [3.95, 0.0, 41.22], [2.84, 9.76, 39.71], [4.95, 9.76, 38.2], [3.94, 0.0, 37.54], [4.9, 9.76, 35.71], [3.93, 0.0, 35.05], [2.61, 9.47, 33.65], [4.84, 9.68, 32.23], [3.8, 0.0, 32.47], [5.08, 1.95, 54.3], [4.06, 3.91, 53.6], [2.9, 1.96, 52.02], [4.98, 1.95, 50.46], [3.96, 3.91, 49.75], [4.96, 1.95, 47.94], [3.95, 3.91, 47.29], [2.84, 1.95, 45.78], [4.95, 1.95, 44.27], [3.94, 3.91, 43.61], [4.96, 1.95, 41.88], [3.95, 3.91, 41.22], [2.84, 1.95, 39.71], [4.95, 1.95, 38.2], [3.94, 3.91, 37.54], [4.9, 1.95, 35.71], [3.85, 3.91, 35.13], [2.61, 2.25, 33.64], [4.84, 2.03, 32.23], [3.79, 3.9, 31.58], [1.86, 0.0, 54.3], [0.85, 1.96, 53.6], [6.12, 0.01, 52.02], [1.76, 0.0, 50.46], [0.75, 1.95, 49.75], [1.75, 0.0, 47.94], [0.73, 1.95, 47.29], [6.06, 0.0, 45.78], [1.73, 0.0, 44.27], [0.72, 1.95, 43.61], [1.75, 0.0, 41.88], [0.73, 1.95, 41.22], [6.06, 0.0, 39.71], [1.73, 0.0, 38.2], [0.72, 1.95, 37.54], [1.79, 0.0, 35.81], [0.73, 1.95, 35.16], [6.29, 11.71, 33.72], [1.55, 11.71, 32.12], [0.54, 1.91, 31.38], [5.08, 5.86, 54.3], [4.06, 7.81, 53.6], [2.9, 5.86, 52.02], [4.98, 5.86, 50.46], [3.96, 7.81, 49.75], [4.96, 5.86, 47.94], [3.95, 7.81, 47.29], [2.84, 5.86, 45.78], [4.95, 5.86, 44.27], [3.94, 7.81, 43.61], [4.96, 5.86, 41.88], [3.95, 7.81, 41.22], [2.84, 5.86, 39.71], [4.95, 5.86, 38.2], [3.94, 7.81, 37.54], [4.89, 5.86, 35.76], [3.85, 7.8, 35.13], [2.66, 5.86, 33.56], [4.75, 5.86, 32.13], [3.79, 7.81, 31.58], [1.86, 3.91, 54.3], [0.85, 5.86, 53.6], [6.12, 3.91, 52.02], [1.76, 3.91, 50.46], [0.75, 5.86, 49.75], [1.75, 3.91, 47.94], [0.73, 5.86, 47.29], [6.06, 3.9, 45.78], [1.73, 3.91, 44.27], [0.72, 5.86, 43.61], [1.75, 3.91, 41.88], [0.73, 5.86, 41.22], [6.06, 3.9, 39.71], [1.73, 3.91, 38.2], [0.72, 5.86, 37.54], [1.69, 3.94, 35.85], [0.67, 5.86, 35.13], [6.02, 3.94, 33.57], [1.62, 3.83, 32.07], [0.59, 5.86, 31.13], [1.86, 7.81, 54.3], [0.85, 9.76, 53.6], [6.12, 7.81, 52.02], [1.76, 7.81, 50.46], [0.75, 9.76, 49.75], [1.75, 7.81, 47.94], [0.73, 9.76, 47.29], [6.06, 7.81, 45.78], [1.73, 7.81, 44.27], [0.72, 9.76, 43.61], [1.75, 7.81, 41.88], [0.73, 9.76, 41.22], [6.06, 7.81, 39.71], [1.73, 7.81, 38.2], [0.72, 9.76, 37.54], [1.69, 7.78, 35.85], [0.73, 9.77, 35.16], [6.02, 7.78, 33.57], [1.62, 7.89, 32.07], [0.54, 9.8, 31.38]], "largest_force_eV_per_A": 0.027}, "run_times": ["structure search with the learned potential PET-MAD and D3 (204 atoms): 334 s on 16 vCPUs (Intel Xeon).", "r²SCAN+rVV10 potentials and edges of a bulk crystal in our DFT code, 2 runs (5 to 12 atoms): 7 to 8 s each on 16 vCPUs (AMD EPYC).", "HSE06 band edges of a bulk crystal in our DFT code (12 atoms): 14 s on 16 vCPUs (AMD EPYC).", "HSE06 band edges of a bulk crystal in our DFT code (5 atoms): 29 s on 16 vCPUs (AMD EPYC).", "r²SCAN+rVV10 relaxation of a slab in our DFT code, 3 runs (84 to 204 atoms): 133 to 2,848 s each on 16 vCPUs (AMD EPYC, Intel Xeon).", "r²SCAN+rVV10 single point of a slab in our DFT code, 3 runs (84 to 204 atoms): 39 to 615 s each on 16 vCPUs (AMD EPYC, Intel Xeon)."]}